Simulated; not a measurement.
{"film": "amorphous InGaZnO₄", "defect": "one added F", "series": "Added F atoms in amorphous InGaZnO₄, from site to site", "method": "Plane-wave PAW DFT in our DFT code, at the one k-point (¼, ¼, ¼) and at the film's own fixed lattice. r²SCAN found the structures, with the middle of a smooth cutoff at 330 eV in the searches and then at 540 eV. HSE06, DD-PBE0 and HISS are single points at those structures, at 510 eV. DD-PBE0 has 1/ε∞ = 0.276 of exact exchange, by the film's calculated ε∞, and HISS is a double range-separated hybrid. An even number of electrons was relaxed without spin, and then tested for a lower magnetic state in r²SCAN, but not in the hybrids. \"HSE06, relaxed\" is no single point, but has each structure converged again in HSE06. At each charge DFT relaxed starting structures about the site. Where a first round of those gave a form of the wanted sort, with an even number of electrons, a learned potential proposed more. The lowest form of that sort was taken, which needn't be the lowest in the cell. Where hops were searched, it then settled, step by step, into any lower minimum that it reaches with its charge kept, either over less than 0.2 eV or, if that minimum is no hop away, by a way no higher than its lowest hop. The film wasn't annealed about it. Only the ion F⁻ was searched, between the film's atoms or in the place of an O that it pushes out. The first starts lay within about 3.5 Å of the chosen O, and were followed wherever they relaxed to. A hop moves the defect by over 1.5 Å, or changes which anions are bonded to each other. It keeps its charge all the way, and in r²SCAN has a barrier back of at least 0.15 eV. Ways on which the charge leaves for a band weren't aimed at, and don't count. A move of under 2.5 Å counts only if the ion both loses a metal and gains one. Changing places with an O was hardly searched. A hop may only cross the void that it's in, and leaving that can take several times as much, so the lowest doesn't show how mobile it is. A hop's barrier is r²SCAN's highest saddle over the start, with no zero-point energy or correction for images. Where it has several, those within 0.1 eV of that one were tested too, and some lower ones, as where its prefactor is large. Its rate adds the waiting time over any of them that lengthens the wait by a quarter or more in some method. An untested one may still be the slowest. A rate is along that one way, and counts no time in any minimum but the start. A hop's end may fall further. A single hop may be undone, so these aren't the activation energies of diffusion. Climbing-image nudged elastic bands (NEBs) ran towards the likeliest neighbouring minima. A saddle was sought at each hump, and any that converged was relaxed down both sides, until saddles, or NEBs with no hump, joined the two ends, or a few rounds had run. The lowest hops found are given, with each sort of end in turn. Rates are from harmonic transition-state theory with quantum modes and no thermal expansion, times Skodje and Truhlar's tunnelling factor for a parabolic barrier. A prefactor is one saddle's rate divided by exp(−barrier/kT), so it includes the zero-point energy, which the barrier leaves out. Every method's rate has r²SCAN's prefactor, in which any other mode within 15 cm⁻¹ of zero counts as 15. The modes are the whole cell's, at the lower cutoff. Structures and charges are r²SCAN's. A way that was still unjoined after a few rounds of NEBs was dropped, unless those put it under every joined hop, in which case more were run. In, Ga and Zn count as bonded to O, F or N within 2.65, 2.35 and 2.5 Å, and to Cl within 0.35 more. Two anions are bonded within 2.1 Å, or 2.3 with Cl. A metal's count of O leaves out an added O₂. Its bond to O is broken or made if it passes that length by 0.15 Å on both sides.", "film's_making": "The film is modelled by 8 cubic, periodic and stoichiometric cells of 168 atoms, with no surface and no hydrogen of their own. A learned potential cooled each from a melt, at 10 K/ps from 1,900 to 700 K, at no pressure. r²SCAN relaxed the cells to zero pressure, though a cube keeps a shear stress of about 1 GPa, and aged them: it put a vacancy (neutral, and +2) or a proton at each O, or a hydride beside each metal atom, relaxed, undid that and relaxed again, and kept any form that was over 0.04 eV lower with no O–O or metal–metal bond. A wider search can still find lower ones. A sputtered or ALD film isn't made so, and its structure may differ.", "known_errors": "At 14 sites of seven such defects in two compositions, r²SCAN's search was repeated with about twice the starts and paths. Two, of F and Cl in an O's place, found lower starts and hadn't ended. Of the others' 14 lowest barriers, eight stayed within 0.05 eV, and six fell, by 3 to 23%, so a lower hop is often missed. Converged again in cells four times as large, in r²SCAN at the lower cutoff, 13 barriers moved by 0.06 eV (root mean square; 4% of their mean), and one of them by about 20%. Another, which moves 26 atoms, didn't converge there. At the same structures, 94 r²SCAN barriers, none of them O₂'s, differed in VASP by 0.05 eV (root mean square; 4% of their mean), and the oxide ion's by 9%. Against the RPA at the same structures, 131 barriers of F, Cl, N₂ and the oxide ion differed by 8% in r²SCAN, 4% in HSE06, 5% in DD-PBE0 and 14% in HISS (root mean squares, over their mean of 1.3 eV). These defects' prefactors weren't tested, and nor was the harmonic approximation.", "lab_check": "We know of no measured barrier or rate that is surely this defect's, so these values are unchecked.", "cell": {"atoms": "In24 Ga24 Zn24 O96", "side_Å": 12.92, "film's_density_g/cm³": 5.84}, "site": "cell 8, site 114, an O that was chosen at random, apart from its cell's others, though its defect then led to a lower form of the cell", "charges": [{"charge": "−1", "start": {"it_is": "a fluoride ion", "its_anions": [{"atom": "F", "its_metals_(and_how_many_O_each_has)": "In at 2.08 Å (5 O), In at 2.15 Å (6 O)", "Bader_charge_e": -0.79}]}, "search": "21 relaxations at neighbouring places, 22 NEBs and 28 saddles, some of which may be the same", "hops": [{"hop": "F moves to another place", "its_move_Å": 3.72, "its_metals": {"kept": "none", "lost": "In2", "gained": "GaZn"}, "saddles_on_the_way": 2, "film's_change": {"furthest_move": "F by 3.72 Å", "move_over_0.5_Å": "1 F and 1 Zn", "bonds_broken": "1 Zn–O"}, "saddle": {"its_unstable_mode_moves_most": "F", "its_anions": [{"atom": "F", "its_metals_(and_how_many_O_each_has)": "In at 2.07 Å (5 O)", "Bader_charge_e": -0.78}], "atoms_within_3.5_Å_of_the_moving_F_xyz": "F 0.00 0.00 0.00; In -1.73 0.93 -0.66; Ga 0.73 2.32 0.41; O -1.04 2.10 0.95; O -0.07 0.69 -2.52; O 2.19 1.64 -0.51; O 0.19 -2.80 0.29; O 2.92 -1.32 0.08; Zn -1.06 1.38 2.74; O -1.50 -0.57 2.83; Zn 1.34 1.94 -2.26; O -3.25 0.01 0.49; Ga 1.82 -2.67 -0.61; O 0.83 -2.36 -2.28; Ga 0.74 -0.80 -3.23; O 0.04 3.23 -1.16", "imaginary_wavenumber_cm⁻¹": 103}, "end": {"it_is": "a fluoride ion", "its_anions": [{"atom": "F", "its_metals_(and_how_many_O_each_has)": "Ga at 1.96 Å (4 O), Zn at 2.01 Å (3 O)", "Bader_charge_e": -0.8}]}, "end_over_the_start_eV": {"r²SCAN": 0.06, "HSE06": 0.09, "DD-PBE0": 0.1, "HISS": 0.16, "HSE06, relaxed": 0.08}, "barrier_eV": {"r²SCAN": 1.03, "HSE06": 1.08, "DD-PBE0": 1.11, "HISS": 1.27, "HSE06, relaxed": 1.08}, "barrier's_range_across_methods": {"eV": 0.24, "percent_of_their_mean": 21}, "zero-point_change_eV": -0.04, "other_saddles_that_slow_it": [{"over_r²SCAN's_highest_eV": {"r²SCAN": -0.03, "HSE06": 0.0, "DD-PBE0": 0.02, "HISS": 0.1}, "imaginary_wavenumber_cm⁻¹": 109, "zero-point_change_eV": -0.06, "prefactor_THz": {"100 °C": 5.2, "250 °C": 3.7, "400 °C": 3.2}}], "rates": {"100 °C": {"prefactor_THz": 8.4, "log10_of_the_rate_per_second": {"r²SCAN": -1.2, "HSE06": -2.1, "DD-PBE0": -2.7, "HISS": -5.7, "HSE06, relaxed": -2.2}, "range_in_decades": 4.5}, "250 °C": {"prefactor_THz": 6.8, "log10_of_the_rate_per_second": {"r²SCAN": 2.6, "HSE06": 2.0, "DD-PBE0": 1.6, "HISS": -0.6, "HSE06, relaxed": 1.9}, "range_in_decades": 3.2}, "400 °C": {"prefactor_THz": 6.2, "log10_of_the_rate_per_second": {"r²SCAN": 4.8, "HSE06": 4.2, "DD-PBE0": 3.9, "HISS": 2.2, "HSE06, relaxed": 4.2}, "range_in_decades": 2.5}}, "notes": ["Its rates count the other saddle given too, while the barrier and the prefactor beside them are those of r²SCAN's highest alone. A height over it is from single points at both saddles, as the search left them, with spin tested only at a narrow gap. Relaxed HSE06 takes HSE06's."]}, {"hop": "F moves to another place", "its_move_Å": 1.53, "its_metals": {"kept": "In", "lost": "In", "gained": "Ga"}, "saddles_on_the_way": 1, "film's_change": {"furthest_move": "F by 1.53 Å", "move_over_0.5_Å": "1 F and 1 Ga", "bonds_broken": "2 Ga–O"}, "saddle": {"its_unstable_mode_moves_most": "Ga", "its_anions": [{"atom": "F", "its_metals_(and_how_many_O_each_has)": "In at 2.13 Å (5 O), Ga at 2.18 Å (4 O)", "Bader_charge_e": -0.8}], "atoms_within_3.5_Å_of_the_moving_F_xyz": "F 0.00 0.00 0.00; In -1.47 1.52 -0.29; Ga 1.64 -1.43 -0.20; O 0.37 -2.34 0.73; O 0.08 1.50 -2.09; O 0.89 -1.58 -1.92; O -0.54 2.41 1.30; Ga 0.85 0.00 -2.87; In -0.89 -2.77 -0.91; O 3.00 -0.51 0.60; O -3.05 0.75 0.93; O 2.31 2.44 -0.10", "imaginary_wavenumber_cm⁻¹": 112}, "end": {"it_is": "a fluoride ion", "its_anions": [{"atom": "F", "its_metals_(and_how_many_O_each_has)": "Ga at 1.87 Å (3 O), In at 2.22 Å (5 O)", "Bader_charge_e": -0.79}]}, "end_over_the_start_eV": {"r²SCAN": 0.89, "HSE06": 0.9, "DD-PBE0": 0.91, "HISS": 0.91, "HSE06, relaxed": 0.9}, "barrier_eV": {"r²SCAN": 1.05, "HSE06": 1.08, "DD-PBE0": 1.09, "HISS": 1.15, "HSE06, relaxed": 1.08}, "barrier's_range_across_methods": {"eV": 0.09, "percent_of_their_mean": 8}, "zero-point_change_eV": -0.03, "rates": {"100 °C": {"prefactor_THz": 28.0, "log10_of_the_rate_per_second": {"r²SCAN": -0.8, "HSE06": -1.1, "DD-PBE0": -1.3, "HISS": -2.0, "HSE06, relaxed": -1.1}, "range_in_decades": 1.2}, "250 °C": {"prefactor_THz": 27.0, "log10_of_the_rate_per_second": {"r²SCAN": 3.3, "HSE06": 3.0, "DD-PBE0": 2.9, "HISS": 2.4, "HSE06, relaxed": 3.1}, "range_in_decades": 0.9}, "400 °C": {"prefactor_THz": 26.0, "log10_of_the_rate_per_second": {"r²SCAN": 5.5, "HSE06": 5.3, "DD-PBE0": 5.2, "HISS": 4.8, "HSE06, relaxed": 5.4}, "range_in_decades": 0.7}}}], "barriers_of_the_other_hops_that_were_found,_in_r²SCAN_at_the_lower_cutoff_eV": [1.08, 1.22, 1.32, 1.4, 1.95]}], "note_on_the_runs": "A run of rough relaxations has up to four, with the time of all and the steps of the longest.", "run_times": ["rough r²SCAN relaxations of a search, in our DFT code, 6 runs (169 atoms): 197 to 997 s each on 4 vCPUs (AMD EPYC, Intel Xeon).", "rough r²SCAN bands, with their saddles and descents, in our DFT code, 22 runs (169 atoms): 679 to 6,909 s each on 4 vCPUs (AMD EPYC, Intel Xeon).", "r²SCAN saddle search and single point, in our DFT code, 2 runs (169 atoms): 496 to 528 s each on 8 vCPUs (Intel Xeon).", "single points in HSE06, DD-PBE0, HISS, with the search for lower states, in our DFT code, 4 runs (169 atoms): 41 to 57 s each on one H100.", "HSE06 saddle search and single point, in our DFT code, 2 runs (169 atoms): 31 to 35 s each on one H100.", "r²SCAN relaxation and single point, in our DFT code, 2 runs (169 atoms): 404 to 524 s each on 8 vCPUs (Intel Xeon).", "HSE06 relaxation and single point, in our DFT code, 2 runs (169 atoms): 24 to 27 s each on one H100.", "the whole cell's rough r²SCAN force constants, by finite differences, in our DFT code, 4 runs (169 atoms): 213 to 224 s each on one H100.", "single points in r²SCAN, HSE06, DD-PBE0, HISS, with the search for lower states, in our DFT code, 2 runs (169 atoms): 42 to 49 s each on one H100."]}